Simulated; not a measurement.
{"formula": "TiRuC", "space_group": "P-62m", "property": "magnetic ground state among collinear orders", "method": {"name": "r²SCAN", "program": "dft", "known_error": "On metals with no moment on V to Ni or in an f shell in our tests, it told rightly whether a magnet has a net moment or is an antiferromagnet in 4 of 7, gave moments to 7 of 18 that have no magnetic order, and made weak magnets' moments several times too large. Its competing phases and elements may have used any of our builds. Put on one zero, their energies agreed within 0.13 meV per atom in nine of ten, but about one magnetic run in fifty ended in another state."}, "notes": ["The moments are spins alone, and a site's is that within a sphere whose radius is about 0.4 of its atom's shortest bond.", "The polarisation is averaged over about 0.1 eV."], "caution": "Some of these results are doubtful; see the notes after them.", "values": {"magnetic_order": "ferromagnetic", "kind_of_order_is_decided_in_this_method": false, "net_moment_μB_per_formula_unit": 0.08, "magnetisation_T": 0.03, "site_moments_μB": {"Ru": 0.06}, "spin_polarisation_at_fermi_level_percent": 9, "list_of_orders": [{"order": "parallel spins", "energy_meV_per_magnetic_atom": -4.3}, {"order": "no moments", "energy_meV_per_magnetic_atom": 0}]}, "structure": {"cell": {"a": 6.038, "c": 3.13}, "sites": [["Ti", "3f", 0.4131, 0, 0], ["Ru", "3g", 0.7523, 0, 0.5], ["C", "1a", 0, 0, 0], ["C", "2d", "1/3", "2/3", 0.5]], "relaxed_in": "r²SCAN", "starting_structure": "a guess, made by putting other elements into a known structure and scaling its cell"}, "ground_state": {"method": "r²SCAN", "program": "dft", "energy_above_hull_meV_per_atom": 328}, "notes_on_the_results": {"notes": ["By their coarse meshes of k-points, the list's energies can be several meV off.", "The magnetic order is undecided, since the lowest states are too close to rank with confidence. The values are for one of them. DFT often gives a metal weak moments that the real one lacks, so this one's may not be real.", "No state is clearly lower than this one, of those found from eight collinear starts. The list's distances and energies, per Ru, are from rougher runs with fewer k-points, on the structure relaxed from parallel spins. With the two compared states relaxed and with the full k-points, the best other state lies 0.4 meV per Ru higher. One rougher run, whose opposed spins are slight within the atomic spheres, ended 0.1 meV per Ru above parallel spins, and isn't counted among the other states."]}}